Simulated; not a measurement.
{"formula": "Hf5Ga3B", "space_group": "P6_3/mcm", "property": "plasma frequency and Fermi velocity", "method": {"name": "r²SCAN", "program": "The DFT code and BoltzTraP2 26.3.1", "known_error": "In our tests on 28 metals, its plasma frequencies missed the measured ones by 13% in the median and were mostly too high, most of all in the magnets Fe and FeSn, at 1.7 and 2.6 times the measured."}, "notes": ["BoltzTraP2 interpolated the bands from 360 irreducible k-points. The sums over the Fermi surface are at 300 K, without spin–orbit coupling. The plasma frequency is Drude's, unscreened. All electrons are taken to have one mean free path λ, which isn't calculated. Correlations that make electrons heavier are left out."], "values": {"plasma_frequency_eV": 2.84, "rms_fermi_velocity_1e5_m_per_s": 3.33, "resistivity_times_mean_free_path_1e-16_ohm_m2": 21.6, "lowest_plasma_frequency_eV": 1.67, "highest_plasma_frequency_eV": 4.31, "resistivity_times_mean_free_path_along_best_axis_1e-16_ohm_m2": 10.1, "resistivity_times_mean_free_path_along_worst_axis_1e-16_ohm_m2": 50.3}, "structure": {"cell": {"a": 8.098, "c": 5.61}, "sites": [["Hf", "4d", "1/3", "2/3", 0], ["Hf", "6g", 0.2372, 0, 0.25], ["Ga", "6g", 0.6052, 0, 0.25], ["B", "2b", 0, 0, 0]], "relaxed_in": "r²SCAN", "starting_structure": "a guess, made by putting other elements into another crystal's structure, and relaxing or resizing it with learned potentials"}, "ground_state": {"method": "r²SCAN", "program": "dft", "energy_above_hull_meV_per_atom": 9, "magnetic_order": "none"}, "notes_on_the_results": {"notes": ["The plasma frequency is 1.67 eV in the ab plane and 4.31 along c, with a root mean square of 2.84. On their own k-mesh, these sums have 0.49 states per eV and atom at the Fermi level.", "The resistivity times λ is 50.3 × 10⁻¹⁶ Ω m² in the ab plane and 10.1 along c, with a harmonic mean of 21.6."]}, "run_times": {"this_property": ["r²SCAN single point with band energies, 7 runs (18 atoms, 175 k-points): from 9 s (bands at 70 k-points) to 2.0 min (bands at 320 k-points) on 16 vCPUs, summing to 8.9 min.", "BoltzTraP2, band interpolation and Boltzmann transport, 4 runs (18 atoms, 10 bands): from 3 s (35 irreducible k-points) to 4 s (360 irreducible k-points) on 4 vCPUs (AMD EPYC), summing to 13 s.", "Together these used 2.4 vCPU-hours."]}}